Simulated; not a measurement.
{"formula": "Y5Mg4Pd2", "space_group": "Pbam", "property": "orbital make-up of the electronic states", "method": {"name": "r²SCAN, with Löwdin's projections of the states", "program": "our DFT code", "known_error": "In our tests on 61 crystals, our DFT code and VASP agreed within 0.05 eV on a centre and 1 point on a share nine times in ten, but another choice of orbitals often changes a share by 10 to 60% of itself, and typically moves a centre by 0.1 eV, or by 0.3 for an early metal's d and 0.7 for a metal's p."}, "notes": ["Our DFT code projects the states on free atoms' orbitals, made orthogonal by Löwdin's method, and our own script averages over energy, so counts and shares are approximate.", "A shell's centre is the mean energy of the middle 80% of its filled states, over all its element's atoms, and its marks are the means around their 10% and 90% points. Its count includes its share of the bonds, so a formally empty shell has one too.", "Energies are from the Fermi level, and states are counted down to −12 eV, or −17 for Y 4d. A shell may have gaps between its marks, so its centre is a mean and needn't be a level. Weight in a distant band can pull a mark far out, and the centre too.", "Densities of states are of both spins, and are converged to about 5%, except beside narrow peaks and in dips. Those at the Fermi level are averaged over about 0.1 eV, so beside a steep edge they take in its tail.", "The rest of the states lies in shells that aren't named, such as most elements' outer s, or in no orbital, as between the atoms. Most metals' empty p shells aren't projected on, so their neighbours' counts and shares take in part of that weight.", "The d shell of Y is wide enough to take in part of the neighbours' states, so its weight in the filled states and at the Fermi level can be too high."], "structure": {"cell": {"a": 8.233, "b": 18.515, "c": 3.643}, "sites": [["Y", "2a", 0, 0, 0], ["Y", "4g", 0.1177, 0.4138, 0], ["Y", "4g", 0.2497, 0.2202, 0], ["Mg", "4h", 0.0662, 0.85, 0.5], ["Mg", "4h", 0.2075, 0.5677, 0.5], ["Pd", "4h", 0.029, 0.3025, 0.5]], "relaxed_in": "r²SCAN", "starting_structure": "a guess, made by putting other elements into another crystal's structure, and relaxing or resizing it with learned potentials"}, "values": {"filled_shells": {"Y 4d": {"electrons_per_atom": 2.3, "centre_eV": -1.47, "lower_mark_eV": -3.7, "upper_mark_eV": -0.2}, "Pd 4d": {"electrons_per_atom": 9.3, "centre_eV": -3.54, "lower_mark_eV": -4.0, "upper_mark_eV": -2.8}}, "states_at_the_fermi_level_per_eV_per_atom": 0.9, "mean_states_per_eV_per_atom_in_ranges_from_the_fermi_level": {"−1.5 to 0 eV": 0.64, "−0.3 to 0 eV": 0.77, "0 to 0.3 eV": 0.87, "0 to 1.5 eV": 0.73}, "shares_at_the_fermi_level_percent": {"Y 4d": 68, "Pd 4d": 2, "the rest": 30}, "states_at_the_fermi_level_per_eV_per_atom_of_its_element": {"Y 4d": 1.35, "Pd 4d": 0.094}}, "ground_state": {"method": "r²SCAN", "program": "our DFT code", "energy_above_hull_meV_per_atom": 0, "magnetic_order": "none"}, "notes_on_the_results": {"notes": ["Within 1.5 eV of the Fermi level the density of states, per eV and atom and averaged over about 0.1 eV, is highest (0.90) at the Fermi level. Within 1.5 eV of the Fermi level it is lowest (0.34) at the lower end of that range."]}, "run_times": {"this_property": ["Our DFT code, r²SCAN single point with density of states (22 atoms, 150 k-points, 576-point k-mesh for the density of states): 86 s on 16 vCPUs (AMD EPYC)."]}}